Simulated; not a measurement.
{"formula": "La3Mg3Ir", "space_group": "Fd-3m", "property": "orbital make-up of the electronic states", "method": {"name": "r²SCAN, with Löwdin's projections of the states", "program": "our DFT code", "known_error": "In our tests on 61 crystals, our DFT code and VASP agreed within 0.05 eV on a centre and 1 point on a share nine times in ten, but another choice of orbitals often changes a share by 10 to 60% of itself, and typically moves a centre by 0.1 eV, or by 0.3 for an early metal's d and 0.7 for a metal's p."}, "notes": ["Our DFT code projects the states on free atoms' orbitals, made orthogonal by Löwdin's method, and our own script averages over energy, so counts and shares are approximate.", "A shell's centre is the mean energy of the middle 80% of its filled states, over all its element's atoms, and its marks are the means around their 10% and 90% points. Its count includes its share of the bonds, so a formally empty shell has one too.", "Energies are from the Fermi level, and states are counted down to −12 eV, or −17 for La 5d. A shell may have gaps between its marks, so its centre is a mean and needn't be a level. Weight in a distant band can pull a mark far out, and the centre too.", "Densities of states are of both spins, and are converged to about 5%, except beside narrow peaks and in dips. Those at the Fermi level are averaged over about 0.1 eV, so beside a steep edge they take in its tail.", "The rest of the states lies in shells that aren't named, such as most elements' outer s, or in no orbital, as between the atoms. Most metals' empty p shells aren't projected on, so their neighbours' counts and shares take in part of that weight.", "The d shell of La is wide enough to take in part of the neighbours' states, so its weight in the filled states and at the Fermi level can be too high.", "The f shell of La is empty in the free atom, so its count is mixed in from other states, and its weight in the filled states and at the Fermi level depends much on the projection.", "These states are calculated without spin–orbit coupling, which would split Ir 5d."], "structure": {"origin_choice": 2, "cell": {"a": 15.001}, "sites": [["La", "48f", 0.426, 0.125, 0.125], ["Mg", "16c", 0, 0, 0], ["Mg", "32e", 0.2, 0.2, 0.2], ["Ir", "16d", 0.5, 0.5, 0.5]], "relaxed_in": "r²SCAN", "starting_structure": "a guess, made by putting other elements into another crystal's structure, and relaxing or resizing it with learned potentials"}, "values": {"filled_shells": {"La 5d": {"electrons_per_atom": 2.3, "centre_eV": -1.76, "lower_mark_eV": -3.5, "upper_mark_eV": -0.2}, "La 4f": {"electrons_per_atom": 0.2, "centre_eV": -1.93, "lower_mark_eV": -3.3, "upper_mark_eV": -0.2}, "Ir 5d": {"electrons_per_atom": 7.9, "centre_eV": -2.97, "lower_mark_eV": -3.5, "upper_mark_eV": -2.3}}, "states_at_the_fermi_level_per_eV_per_atom": 0.87, "mean_states_per_eV_per_atom_in_ranges_from_the_fermi_level": {"−1.5 to 0 eV": 0.63, "−0.3 to 0 eV": 1.0, "0 to 0.3 eV": 0.9, "0 to 1.5 eV": 0.99}, "shares_at_the_fermi_level_percent": {"La 5d": 59, "La 4f": 5, "Ir 5d": 3, "the rest": 34}, "states_at_the_fermi_level_per_eV_per_atom_of_its_element": {"La 5d": 1.19, "La 4f": 0.099, "Ir 5d": 0.15}}, "ground_state": {"method": "r²SCAN", "program": "our DFT code", "energy_above_hull_meV_per_atom": 0, "magnetic_order": "none"}, "notes_on_the_results": {"notes": ["Within 1.5 eV of the Fermi level the density of states, per eV and atom and averaged over about 0.1 eV, is highest (1.52) at +1.35 eV. Within 1.5 eV of the Fermi level it is lowest (0.23) at the lower end of that range."]}, "run_times": {"this_property": ["Our DFT code, r²SCAN single point with density of states (28 atoms, 4×4×4 k-mesh, 8×8×8 k-mesh for the density of states): 90 s on 16 vCPUs (Intel Xeon)."]}}